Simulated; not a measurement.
{"reaction": "WH2Cp2 + Zn(C2H5)2 → WH(C2H5)Cp2 + ZnH(C2H5)", "what": "Exchange of ligands in the gas: H on W changes places with C2H5 on the Zn of Zn(C2H5)2.", "abbreviations": {"Cp": "cyclopentadienyl, C5H5"}, "about": "One reaction of two uncharged molecules in the gas. The first is a precursor for atomic layer or chemical vapour deposition, a fragment of one or the product of its earlier exchanges, and the other a co-reactant, etchant, by-product or radical that it may meet. Such reactions run where doses overlap, and are only analogues of those on a surface. The reaction was listed by rule, so the same pair may react faster in another way, and its molecules may never have been made. Each is taken as a monomer, though some, such as BH3 and many of Al's, dimerise. Formulas show which atoms are joined, and no multiple bonds.", "method": {"program": "PySCF 2.15.1, in Gaussian basis sets with density fitting. Elements beyond Kr have scalar-relativistic core potentials, and lighter ones no relativity.", "search": "The learned potential OrbMol-v2 searched each molecule's shapes, conformers and spins. It sought the path from random guesses with the bonds half made, and by drawing the free molecules together, and followed each saddle down on both sides. Isomers of one complex are taken to interconvert freely.", "structures": "The lowest few forms of each molecule and the lowest path's saddles were relaxed in ωB97X-D3(BJ), in def2-TZVP with def2-SVP on C and H. So were that path's intermediates, and the reactants' complex and the deepest one where the potential binds them by over 34 kJ/mol, in one whole spin. That functional also gave the harmonic vibrations (by finite differences), the dipoles, the Mayer bond orders and the Hirshfeld charges, whose free atoms are spherical, spin-restricted Hartree–Fock ones.", "energies": "Single points on those structures in def2-TZVPD, with no counterpoise correction. ωB97M-V is the main method, and each molecule has the spin that is lowest in it. Open shells are unrestricted, and so is a singlet saddle, pair's complex or molecule with a partly filled d shell, where ωB97X-D3(BJ) finds that lower. Those states were tested for stability only in that functional, from which the others start. The d⁰ molecules of Cr, Ru and Os were tested too, unless a doubt says otherwise, but are taken as open shells only where all four functionals prefer that by 8 kJ/mol or more, since exact exchange favours it. Other singlet molecules are restricted and untested. r²SCAN has no exact exchange, and usually puts barriers too low. Spin–orbit coupling is left out, but for the levels of free O, OH and halogen atoms, which are from separate first-order PBE0 runs in our DFT code.", "thermal_terms": "Ideal gases at 1 bar, of rigid rotors with unscaled harmonic vibrations, each in one conformer. The entropy of modes under about 100 cm⁻¹ is damped by Grimme's formula. All the methods share these terms.", "rates": "Transition-state theory from the free reactants over each saddle, with Eckart's tunnelling. That is in series with their meeting, as hard spheres 5 Å across, and with the products' parting, by detailed balance with such a meeting (or for a single product, with its falling apart at kT/h). They're forward rates, in the limit of high pressure, with any complex in a steady state. An error of 10 kJ/mol changes one eightfold at 300 °C. The shared entropies' error can be tenfold too, and isn't in the spread."}, "known_errors": ["Against measurements on small molecules, ωB97M-V missed three of our five marks. Its reaction enthalpies are off by 7 kJ/mol on average (8%) in 27 cases with no transition metal, which passed, and by 20 (24%) in 14 with one, which missed. Its 16 rates of abstraction are off threefold on average, which passed. Its 12 other rates are off twentyfold, and their changes between like cases by 106%, which missed. The worst are its only two of transition metals: Ti(NMe2)4 with NH3 is ten million times too slow, for no known reason, and Fe(CO)4 with H2, which changes spin, 20,000 times too fast. Its 20 activation energies are off by 7 kJ/mol (42%), which missed. In that order CCSD(T), which lacks that Ti case, is off by 6%, 16%, elevenfold, eightfold and 21%. Four more cases have no calculated rate. Nearly all the rates are of silanes and germanes, and none is of Mo, W, Ru, Rh or Ir, nor of an exchange between centres, a silylation, an addition to an oxo or a transfer of O.", "In 47 random cases with a rate, most of them small, a separate search from other random starts gave one over ten times higher in 1 (2%), by 300,000 times, and over ten times lower in 2.", "DFT refines only the potential's lowest saddle for a stage, unless that fails. "], "molecules": {"WH2Cp2": {"spin": "singlet", "reacting_bonds": ["W–H 1.70 Å, order 0.90"], "charges_e": ["W +0.17"], "dipole_D": 1.55, "symmetry_number": 2}, "Zn(C2H5)2": {"spin": "singlet", "reacting_bonds": ["Zn–C 1.96 Å, order 0.97"], "charges_e": ["Zn +0.48"], "dipole_D": 0.13, "symmetry_number": 2}, "WH(C2H5)Cp2": {"spin": "singlet", "reacting_bonds": ["W–C 2.24 Å, order 0.96"], "charges_e": ["W +0.26"], "dipole_D": 1.84, "symmetry_number": 1}, "ZnH(C2H5)": {"spin": "singlet", "reacting_bonds": ["Zn–H 1.54 Å, order 0.94"], "charges_e": ["Zn +0.41"], "dipole_D": 0.54, "symmetry_number": 1}}, "reaction_enthalpy_at_298_K_kJ_mol": {"ωB97M-V": 40.7, "PW6B95-D3(BJ)": 41.1, "PBE0-D3(BJ)": 46.7, "r²SCAN-D4": 44.9, "range": "6.0 kJ/mol, 14% of their mean size", "signs": "agree"}, "of_which_zero_point_kJ_mol": 0.4, "reaction_entropy_at_298_K_J_mol_K": -21.1, "ωB97M-V_reaction_free_energy_at_1_bar_kJ_mol": {"100 °C": 47.9, "200 °C": 49.1, "300 °C": 50.0, "400 °C": 50.9}, "paths": [{"whole_spin": "singlet", "tries": 248, "path": "The lowest found. A lower one may exist.", "stages": [{"saddle_between": "the reactants' complex and an intermediate with both the old and the new bonds, by descents in DFT", "imaginary_mode_cm-1": "168i", "enthalpy_over_the_free_reactants_at_298_K_kJ_mol": {"ωB97M-V": 124.7, "PW6B95-D3(BJ)": 116.2, "PBE0-D3(BJ)": 118.7, "r²SCAN-D4": 109.7, "range": "15.0 kJ/mol, 13% of their mean size", "signs": "agree"}, "of_which_zero_point_kJ_mol": 3.0, "entropy_at_298_K_J_mol_K": -194.7, "parting": ["W–H 1.77 Å, order 0.64", "Zn–C 2.02 Å, order 0.80"], "forming": ["W–C 2.90 Å, order 0.20", "Zn–H 1.85 Å, order 0.32"], "other_bonds_between_the_two": ["W–Zn 2.78 Å, order 0.25"], "charge_on_the_first_reactants_atoms_e": 0.09, "structure_Å": "W 0.00 0.00 0.00; C -0.07 1.94 -2.20; H -0.23 3.02 -2.21; C -1.08 0.95 -1.78; H -2.15 1.17 -1.71; C -0.55 -0.37 -2.07; H -1.11 -1.28 -2.30; C 0.86 -0.15 -2.18; H 1.58 -0.93 -2.43; C 1.10 1.28 -2.44; H 2.07 1.72 -2.67; C 1.63 -0.70 1.56; H 2.46 -0.07 1.89; C 0.37 -0.80 2.19; H 0.06 -0.26 3.08; C -0.42 -1.71 1.44; H -1.43 -2.03 1.70; C 0.34 -2.18 0.32; H 0.04 -2.95 -0.39; C 1.62 -1.53 0.41; H 2.47 -1.69 -0.26; H -0.95 1.10 1.01; H -1.58 -0.52 0.04; Zn -0.16 2.71 0.60; C -1.50 4.14 0.80; H -1.71 4.29 1.88; H -1.10 5.10 0.44; C -2.82 3.81 0.07; H -2.67 3.73 -1.02; H -3.24 2.85 0.41; H -3.60 4.58 0.23; C 1.80 2.25 0.39; H 2.08 2.97 -0.39; H 2.19 1.30 -0.01; C 2.49 2.59 1.72; H 3.58 2.44 1.69; H 2.32 3.64 2.00; H 2.10 1.99 2.56"}], "lowest_complexes_found": [{"what": "the reactants' complex", "enthalpy_over_the_free_reactants_at_298_K_kJ_mol": {"ωB97M-V": -47.5, "PW6B95-D3(BJ)": -47.7, "PBE0-D3(BJ)": -44.0, "r²SCAN-D4": -42.1, "range": "5.6 kJ/mol, 12% of their mean size", "signs": "agree"}, "entropy_at_298_K_J_mol_K": -191.7, "parting": ["W–H 1.72 Å, order 0.76", "Zn–C 2.01 Å, order 0.94"], "forming": ["W–C 4.15 Å, order 0.00", "Zn–H 2.06 Å, order 0.17"], "other_bonds_between_the_two": ["W–Zn 2.97 Å, order 0.23", "H–Zn 2.06 Å, order 0.17"], "charge_on_the_first_reactants_atoms_e": 0.26}]}], "rates": {"°C": [100, 200, 300, 400], "log10_rate_constant_cm3_per_molecule_and_s": {"ωB97M-V": [-34.1, -30.3, -27.8, -26.0], "PW6B95-D3(BJ)": [-32.9, -29.4, -27.0, -25.4], "PBE0-D3(BJ)": [-33.3, -29.7, -27.3, -25.6], "r²SCAN-D4": [-32.0, -28.7, -26.4, -24.9], "range": [2.1, 1.6, 1.4, 1.1]}, "ωB97M-V_log10_chance_per_collision": [-24.5, -20.7, -18.3, -16.5], "ωB97M-V_limited_at_300_°C_by": "a saddle", "ωB97M-V_tunnelling_factor_at_the_highest_saddle": [1.0, 1.0, 1.0, 1.0]}, "doubts": ["Some of these results are doubtful; see the notes after them."], "notes_on_the_results": {"doubts": ["On the potential the singlet saddle's descent towards the products stops in a strained form, about 85 kJ/mol over them. The way between the two wasn't sought, so the barrier may be higher.", "In DFT the singlet path stops at an intermediate, and the rest of the way wasn't followed, so a higher saddle may have been missed."]}, "run_times": ["search over shapes, conformers and spins, with the learned potential OrbMol-v2, 3 runs (9 to 23 atoms): 17 to 240 s each on 4 vCPUs (AMD EPYC).", "ωB97X-D3(BJ) relaxations and vibrations, and single points in four functionals, in PySCF, 3 runs (15 to 29 atoms): 303 to 5,016 s each on 8 vCPUs (AMD EPYC, Intel Xeon).", "search over shapes, conformers and spins, with the learned potential OrbMol-v2 (29 atoms): 302 s on 16 vCPUs (AMD EPYC).", "ωB97X-D3(BJ) relaxations and vibrations, and single points in four functionals, in PySCF (9 atoms): 127 s on 4 vCPUs (AMD EPYC).", "search for a reaction's path, with the learned potential OrbMol-v2, 2 runs (38 atoms): 3,980 to 5,837 s each on 16 vCPUs (AMD EPYC).", "ωB97X-D3(BJ) saddle search and vibrations, and single points in four functionals, in PySCF (38 atoms): 14,713 s on 16 vCPUs (AMD EPYC).", "ωB97X-D3(BJ) relaxation of a complex, its vibrations, and single points in four functionals, in PySCF (38 atoms): 8,823 s on 16 vCPUs (AMD EPYC)."]}